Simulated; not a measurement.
{"subject": "Segregation of Ge to the Σ5 (310)[001] symmetric tilt boundary of Mo (bcc)", "series": ["Guests at the Σ5 (310)[001] symmetric tilt boundary of Mo (bcc), in which the guest changes", "Ge at the grain boundaries of Mo (bcc), in which the boundary changes", "Ge at the Σ5 (310)[001] symmetric tilt boundary of bcc metals, in which the host changes"], "method": "Plane-wave PAW r²SCAN, at a cutoff of 450 eV, with no spin–orbit coupling, zero-point energy or entropy. The periodic cell has 130 sites and one guest for every 0.78 nm² of the boundary, 9.3 Å from its images. Its size is fixed, and its second boundary, whose atoms are held, is 13.2 Å away. The learned potential PET-MAD proposed forms at the boundary from 19 starts. r²SCAN relaxed 6 of those forms, mostly the likeliest to be lowest. The perfect crystal, in a cell of 128 sites, was searched likewise. The starts had the guest both on sites and in holes, and an atom that it replaces goes to the perfect crystal. A guest beside a vacancy wasn't tried, and a large one may lie lower there. Relaxations ran to 0.015 eV/Å, looser than the program's default, on 5 k-points with a Gaussian smearing of 0.25 eV. Each energy is a single point on 26 k-points, at a smearing of 0.15 eV, with a search for lower electronic states, extrapolated to no smearing. In those the program solves a few k-points and interpolates to the rest, which isn't its default, and the search's trials take a coarser mesh. The other cells' meshes are about as dense. The other methods are such single points on r²SCAN's lowest structures, scaled to their own volume of Mo: PBEsol (300 eV, lengths × 0.9932) and RPBE (300 eV, lengths × 1.008). Neighbours are an element's atoms up to 1.25 times as far as its nearest. A segregation energy is a form's energy less that of the guest's lowest form in the perfect crystal, so a negative one means that the boundary binds it. Whether the guest would dissolve or precipitate isn't tested.", "known_errors": "In our tests on 14 cases in metals, twice the area moved the lowest segregation energy by 0.04 eV on average (6% of the mean size, and at most 0.20 eV), and the change in the work of separation by 0.05 eV on average (5% of the mean size, and at most 0.39 eV). Harder searches on other potentials found a form over 0.05 eV lower, in the bulk or at the boundary, in none of 40 random cases, and on the faces in 1 of 40.", "lab_check": "This sort missed its lab check, of segregation energies in metals. Differences between guests' enthalpies in one metal were off by 0.43 eV, or 139% of their measured size. The median of three of our higher-energy boundaries stood for a polycrystal. Ours is the lowest site's energy at 0 K, while a measurement is made hot, and averages over many sites.", "clean_boundary": {"method": "r²SCAN", "crystal": "bcc", "sigma": 5, "disorientation_deg": 36.87, "energy_J_m2": 1.835, "excess_volume_A": 0.24, "work_of_separation_J_m2": 4.91, "roomiest_hole_radius_A": 2.19, "roomiest_hole_radius_in_the_bulk_A": 1.76, "repeat_in_coincidence_cells": 1, "found_by": "A search of 1,734 trials on interatomic potentials, ranked by the learned PET-MAD, varied the grains' slide, the boundary's number of atoms and its repeat, at the crystal's composition. r²SCAN relaxed the lowest candidates, and this is the lowest of those that ended soundly, or the simplest that ties with it."}, "in_the_perfect_crystal": [{"form": "in place of Mo", "r²SCAN": {"site_without_the_guest": {"neighbours": "14 Mo at a mean 2.91 Å", "Voronoi_volume_A3": 15.6}, "guest_to_neighbours_A": {"Mo": [2.75, 2.75, 2.75, 2.75, 2.76, 2.76, 2.76, 2.76, 3.12, 3.12, 3.12, 3.12, 3.12, 3.12]}, "guest_Voronoi_volume_A3": 15.9, "largest_move_of_the_host_A": 0.03, "guest_Bader_charge_e": -0.57}}], "at_the_boundary": [{"form": "in place of Mo, 1.2 Å from the plane", "such_places_per_nm2": 12.74, "r²SCAN": {"site_without_the_guest": {"neighbours": "11 Mo at a mean 2.87 Å", "Voronoi_volume_A3": 16.4}, "guest_to_neighbours_A": {"Mo": [2.54, 2.63, 2.65, 2.66, 2.71, 2.72, 2.98, 3.01, 3.01, 3.03]}, "guest_Voronoi_volume_A3": 16.3, "largest_move_of_the_host_A": 0.09, "guest_Bader_charge_e": -0.61, "segregation_energy_eV": -0.63}}, {"form": "in place of Mo, on the plane (the roomiest site)", "such_places_per_nm2": 6.37, "r²SCAN": {"site_without_the_guest": {"neighbours": "12 Mo at a mean 2.95 Å", "Voronoi_volume_A3": 17.3}, "guest_to_neighbours_A": {"Mo": [2.59, 2.6, 2.66, 2.66, 2.97, 3.04, 3.07, 3.09, 3.12, 3.17, 3.19, 3.24]}, "guest_Voronoi_volume_A3": 17.4, "largest_move_of_the_host_A": 0.07, "guest_Bader_charge_e": -0.55, "segregation_energy_eV": -0.38}}, {"form": "in place of Mo, 2.1 Å from the plane", "such_places_per_nm2": 12.74, "r²SCAN": {"site_without_the_guest": {"neighbours": "13 Mo at a mean 2.90 Å", "Voronoi_volume_A3": 16.0}, "guest_to_neighbours_A": {"Mo": [2.67, 2.68, 2.71, 2.73, 2.74, 2.78, 2.81, 3.03, 3.06, 3.08, 3.1, 3.13, 3.18]}, "guest_Voronoi_volume_A3": 16.2, "largest_move_of_the_host_A": 0.06, "guest_Bader_charge_e": -0.63, "segregation_energy_eV": -0.25}}, {"form": "in place of Mo, 3.1 Å from the plane (the tightest site)", "such_places_per_nm2": 12.74, "r²SCAN": {"site_without_the_guest": {"neighbours": "13 Mo at a mean 2.88 Å", "Voronoi_volume_A3": 15.6}, "guest_to_neighbours_A": {"Mo": [2.7, 2.72, 2.72, 2.73, 2.73, 2.75, 2.77, 2.79, 3.08, 3.09, 3.1, 3.15, 3.16, 3.37]}, "guest_Voronoi_volume_A3": 15.8, "largest_move_of_the_host_A": 0.05, "guest_Bader_charge_e": -0.58, "segregation_energy_eV": 0.03}}, {"form": "interstitial, on the plane", "such_places_per_nm2": 6.37, "r²SCAN": {"nearest_site_of_the_clean_cell_A": 2.02, "guest_to_neighbours_A": {"Mo": [2.41, 2.41, 2.48, 2.48, 2.52, 2.52, 2.57, 2.57]}, "guest_Voronoi_volume_A3": 12.9, "largest_move_of_the_host_A": 0.41, "guest_Bader_charge_e": -0.84, "segregation_energy_eV": 0.44}}, {"form": "near a site of Mo, whose atom it has pushed into a hole, 0.5 Å from the plane", "such_places_per_nm2": 6.37, "r²SCAN": {"site_without_the_guest": {"neighbours": "12 Mo at a mean 2.95 Å", "Voronoi_volume_A3": 17.3}, "guest_off_that_site_A": 0.94, "guest_to_neighbours_A": {"Mo": [2.46, 2.5, 2.56, 2.6, 2.63, 2.67, 2.74, 2.83, 2.86]}, "guest_Voronoi_volume_A3": 14.7, "largest_move_of_the_host_but_for_the_pushed_atom_A": 0.76, "guest_Bader_charge_e": -0.71, "segregation_energy_eV": 0.91}}], "lowest_form": {"segregation_energy_eV": {"r²SCAN": -0.63, "PBEsol": -0.54, "RPBE": -0.57}, "agreement": "The methods agree on the sign. In r²SCAN, PBEsol and RPBE the boundary binds the guest. They span 0.09 eV, or 14% of the largest."}, "cohesion": {"method": "The cell is parted at the weakest cut that was found for the clean boundary (others may be as weak) by 13 Å of vacuum, with a dipole correction, and relaxed. The change in the work of separation is the guest's energy on the faces less that in its lowest form at the boundary (Rice and Wang's measure), so a positive one strengthens it and a negative one embrittles it. This is ideal brittle parting, with no plasticity, and it matters only as far as the guest gathers there. r²SCAN relaxed 3 of the potential's forms on the faces.", "lab_check": "This sort passed its lab check, of the sign of a guest's effect on cohesion in metals. Most of those measurements are loose, and the size of the change is unchecked.", "with_the_guest_in_its_lowest_form_on_or_just_under_either_face": {"form": "added, 0.9 Å beyond the outermost plane of a face", "r²SCAN": {"guest_to_neighbours_A": {"Mo": [2.61, 2.62, 2.65, 2.65, 2.86, 3.12]}, "largest_move_of_the_host_A": 0.09, "guest_Bader_charge_e": -0.66, "change_in_work_function_eV": 0.21, "segregation_energy_eV": -2.22}, "change_in_work_of_separation_eV_per_guest": {"r²SCAN": -1.59, "PBEsol": -1.51, "RPBE": -1.52}, "at_this_coverage": {"r²SCAN": {"J_m2": -0.32, "percent_of_the_clean_work": -6.6}}, "agreement": "The methods agree on the sign. In r²SCAN, PBEsol and RPBE it lowers the work of separation of the boundary. They span 0.08 eV, or 5% of the largest."}, "with_the_guest_left_where_that_cut_finds_it": {"form": "in place of Mo, in the outermost plane of a face", "r²SCAN": {"site_without_the_guest": {"neighbours": "7 Mo at a mean 2.79 Å"}, "guest_to_neighbours_A": {"Mo": [2.66, 2.66, 2.68, 2.68, 2.96, 3.11, 3.12, 3.12]}, "largest_move_of_the_host_A": 0.08, "guest_Bader_charge_e": -0.61, "change_in_work_function_eV": 0.05, "segregation_energy_eV": -2.17}, "change_in_work_of_separation_eV_per_guest": {"r²SCAN": -1.54, "PBEsol": -1.5, "RPBE": -1.47}, "at_this_coverage": {"r²SCAN": {"J_m2": -0.31, "percent_of_the_clean_work": -6.4}}, "agreement": "The methods agree on the sign. In r²SCAN, PBEsol and RPBE it lowers the work of this parting, which isn't the easiest. They span 0.07 eV, or 5% of the largest."}}, "structure": {"about": "The lowest form at the boundary, relaxed in r²SCAN, in Å, from the guest outwards. The boundary is normal to z.", "cell": [[7.877, 4.982, 0.0], [-7.877, 4.982, 0.0], [0.0, 0.0, 26.391]], "atoms": "Ge 0.00 0.00 0.00; Mo 0.63 -0.10 2.46; Mo -1.63 0.97 -1.83; Mo 1.57 1.00 -1.89; Mo -1.30 1.92 1.31; Mo 1.56 -2.05 -0.84; Mo -1.59 -2.04 -0.81; Mo -0.04 -1.03 -2.79; Mo 1.86 1.98 1.29; Mo 3.01 -0.03 0.07; Mo -0.02 2.92 -0.81; Mo -3.29 -0.05 0.10; Mo 0.28 -3.02 1.28; Mo -2.51 -0.07 2.50; Mo -1.02 -2.07 3.40; Mo -0.04 1.96 -3.82; Mo -2.86 -3.00 1.29; Mo 3.12 -1.05 -2.85; Mo 3.13 2.95 -0.82; Mo -3.19 -1.04 -2.83; Mo -3.18 2.94 -0.81; Mo -0.05 -4.03 -1.82; Mo 2.14 -2.06 3.38; Mo 0.56 2.91 3.39; Mo 3.84 -0.07 2.47; Mo -0.98 0.94 4.39; Mo 2.15 0.94 4.37; Mo -4.46 1.98 1.29; Mo 1.53 -0.04 -4.82; Mo -1.62 -0.03 -4.81; Mo 1.54 3.95 -2.83; Mo 1.54 -3.02 -3.81; Mo -1.61 3.94 -2.83; Mo 4.69 0.97 -1.83; Mo -1.62 -3.02 -3.81; Mo -2.57 2.92 3.38; Mo -4.77 0.97 -1.82; Mo 3.12 1.96 -3.82; Mo -3.19 1.96 -3.81; Mo 0.59 -1.06 5.40; Mo -4.17 -2.07 3.39; Mo 0.59 -4.04 4.39; Mo -2.57 -1.06 5.41; Mo -4.14 0.95 4.39; Mo -0.04 -2.03 -5.80; Mo -5.63 -0.07 2.48; Mo 6.16 -0.06 0.09; Mo -6.42 -0.05 0.08; Mo 3.73 -1.06 5.40; Mo 0.59 1.93 6.38; Mo 1.53 2.95 -5.82; Mo 4.69 -0.03 -4.80; Mo -1.62 2.95 -5.81; Mo -0.99 3.92 5.39; Mo -4.77 -0.03 -4.80; Mo -0.04 0.96 -6.81; Mo -0.04 4.95 -4.81; Mo 3.10 -2.03 -5.82; Mo -3.19 -2.03 -5.82; Mo 5.31 0.94 4.39; Mo -2.56 1.94 6.38; Mo -0.99 -3.05 6.39; Mo 2.16 -3.04 6.38; Mo 6.98 -0.07 2.47; Mo -0.98 -0.05 7.38; Mo 3.10 0.96 -6.81; Mo -3.19 0.96 -6.81; Mo 3.74 1.94 6.38; Mo 2.17 -0.05 7.37; Mo -5.72 -1.07 5.40; Mo 1.53 -1.03 -7.79; Mo -1.62 -1.03 -7.79; Mo -4.14 -0.05 7.38; Mo 0.59 -2.05 8.38; Mo -0.05 3.95 -7.80; Mo -0.98 2.93 8.38; Mo -2.56 -2.05 8.38; Mo 5.32 -0.05 7.37; Mo 1.52 1.94 -8.80; Mo 2.17 2.93 8.39; Mo 4.68 -1.03 -7.79; Mo -1.63 1.94 -8.80; Mo -4.77 -1.03 -7.79; Mo 6.26 0.96 -6.81; Mo -0.06 -3.04 -8.80; Mo -6.35 0.96 -6.81; Mo 3.74 -2.05 8.38; Mo 0.59 0.94 9.38; Mo -2.56 0.94 9.38; Mo -0.04 -0.03 -9.80; Mo 3.75 0.94 9.38; Mo 4.67 1.94 -8.80; Mo -4.79 1.94 -8.80; Mo -0.98 -4.04 9.38; Mo 3.11 -0.03 -9.80; Mo -3.19 -0.03 -9.80; Mo -7.29 -0.05 7.38; Mo -0.98 -1.04 10.36; Mo 2.17 -1.04 10.36; Mo 1.43 -2.03 -10.72; Mo -5.71 0.94 9.38; Mo -1.72 -2.03 -10.72; Mo 0.60 3.94 10.36; Mo -0.15 2.95 -10.72; Mo -4.13 -1.04 10.36; Mo 3.00 2.95 -10.72; Mo -0.97 1.94 11.37; Mo 6.26 -0.03 -9.80; Mo -6.34 -0.03 -9.80; Mo 5.32 -1.04 10.36; Mo 2.18 1.93 11.37; Mo 0.61 -3.05 11.37; Mo 4.58 -2.03 -10.72; Mo -1.30 0.91 -11.91; Mo -2.54 -3.05 11.37; Mo 1.85 0.91 -11.91; Mo -4.12 1.94 11.37; Mo 0.59 -0.03 12.37; Mo 0.27 -4.07 -11.91; Mo -2.56 -0.03 12.37; Mo -4.45 0.91 -11.91; Mo 3.74 -0.03 12.37; Mo 5.00 0.91 -11.91; Mo -0.88 -2.03 -13.10; Mo 0.70 2.95 -13.10; Mo 2.27 -2.03 -13.10; Mo -5.71 -0.03 12.37; Mo -2.45 2.95 -13.10; Mo -4.03 -2.03 -13.10; Mo 6.89 -0.03 12.37"}, "run_times": ["relaxations with the learned potential PET-MAD, which propose the guest's sites, 3 runs (128 to 130 atoms): 70 to 103 s each on 16 vCPUs (AMD EPYC, Intel Xeon).", "r²SCAN relaxation, 14 runs (128 to 131 atoms): 168 to 1,458 s each on 8 vCPUs (AMD EPYC, Intel Xeon).", "r²SCAN single point, with a search for lower electronic states, in the DFT code, 3 runs (128 to 130 atoms): 340 to 829 s each on 16 vCPUs (AMD EPYC, Intel Xeon).", "PBEsol stresses of the perfect crystal, for its lattice, in the DFT code (1 atoms): 5 s on 16 vCPUs (AMD EPYC).", "PBEsol single point, with a search for lower electronic states, in the DFT code, 4 runs (128 to 131 atoms): 21 to 28 s each on one H100.", "PBEsol single point, with a search for lower electronic states, in the DFT code, 2 runs (128 to 130 atoms): 144 to 279 s each on 16 vCPUs (AMD EPYC).", "RPBE stresses of the perfect crystal, for its lattice, in the DFT code (1 atoms): 4 s on 16 vCPUs (AMD EPYC).", "RPBE single point, with a search for lower electronic states, in the DFT code, 3 runs (128 to 130 atoms): 100 to 261 s each on 16 vCPUs (AMD EPYC).", "r²SCAN single point, with a search for lower electronic states, in the DFT code, 8 runs (130 to 131 atoms): 42 to 73 s each on one H100.", "RPBE single point, with a search for lower electronic states, in the DFT code, 3 runs (130 to 131 atoms): 20 to 28 s each on one H100.", "r²SCAN relaxation, 4 runs (130 to 131 atoms): 17 to 23 s each on one H100.", "r²SCAN single point, with a search for lower electronic states, in the DFT code (130 atoms): 69 s on one H200.", "PBEsol single point, with a search for lower electronic states, in the DFT code (130 atoms): 28 s on one H200.", "RPBE single point, with a search for lower electronic states, in the DFT code (130 atoms): 28 s on one H200."]}